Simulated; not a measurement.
{"formula": "Fr2TaF7", "space_group": "C2/c", "property": "Bader charges", "method": {"name": "r²SCAN, with Bader's analysis of the density", "program": "our DFT code", "known_error": "In our tests on over 100 crystals, our DFT code's and VASP's mean charges of an element differed by 0.01 e in the median, and by about 0.3 e at most, in perchlorates, where our DFT code's match a calculation with all the electrons."}, "notes": ["A Bader charge is not an oxidation state: in a salt it's usually smaller, and in an alloy it also counts how the atoms share the space.", "Our own script averages the atoms' charges, and gives any maximum of the density on a bond between two like atoms of a non-metal or metalloid to those atoms.", "The values leave out spin–orbit coupling.", "The remaining notes are on the crystal's structure and ground state.", "Nearly all the compounds of Fr from which the hull is built are copies of like elements' compounds, so a missing competing phase is likelier than usual.", "The gap of a halide in r²SCAN is typically 25 to 35% too narrow, by our tests."], "caution": "The crystal's structure or ground state is in some doubt; see the notes after the results.", "values": {"mean_charges_e": {"Fr": 0.96, "Ta": 3.28, "F": -0.74}, "mean_basin_volumes_Å3": {"Fr": 40.4, "Ta": 8.6, "F": 15.5}}, "structure": {"cell": {"a": 15.441, "b": 7.001, "c": 9.901, "beta": 132.22}, "sites": [["Fr", "8f", 0.1702, 0.029, 0.2443], ["Ta", "4e", 0, 0.55, 0.25], ["F", "4e", 0, 0.8374, 0.25], ["F", "8f", 0.0695, 0.3784, 0.9951], ["F", "8f", 0.094, 0.3235, 0.398], ["F", "8f", 0.147, 0.4015, 0.81]], "relaxed_in": "r²SCAN", "starting_structure": "a guess, made by putting other elements into another crystal's structure, with its cell estimated from like compounds, by learned potentials and a fit to DFT's volumes"}, "ground_state": {"method": "r²SCAN", "program": "our DFT code", "energy_above_hull_meV_per_atom": 0, "magnetic_order": "none"}, "notes_on_the_results": {"notes": ["The remaining notes are on the crystal's structure and ground state.", "The crystal's relaxation moved far from the starting structure."]}, "run_times": {"this_property": ["Our DFT code, r²SCAN single point with Bader charges (20 atoms, 96 k-points): 24 s on 16 vCPUs (Intel Xeon)."]}}